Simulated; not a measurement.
{"formula": "Na3V5O14", "space_group": "P31m", "property": "effective masses", "method": {"name": "r²SCAN without spin–orbit coupling or phonons, as the bare bands' conductivity masses, averaged over each edge's carriers at 300 K", "program": "The DFT code and BoltzTraP2 26.3.1", "known_error": "We have no test on bands as narrow as its holes', whose masses depend strongly on the functional, and whose real carriers often hop as small polarons, while in our tests the electrons' masses of 12 semiconductors were 8% off HSE06's."}, "notes": ["A carrier's mass is the harmonic mean over directions.", "The distance to the next band is the least at one k-point, among the states within 0.1 eV of the edge.", "The remaining notes are on the crystal's structure and ground state.", "In a chromate or an alkali metal's vanadate, the gap in r²SCAN can be too wide, as four were by 15 to 23% in our tests."], "structure": {"cell": {"a": 8.621, "c": 4.78}, "sites": [["Na", "3c", 0.4094, 0, 0], ["V", "2b", "1/3", "2/3", 0.4016], ["V", "3c", 0.775, 0, 0.3899], ["O", "2b", "1/3", "2/3", 0.7421], ["O", "3c", 0.172, 0, 0.2971], ["O", "3c", 0.7667, 0, 0.7223], ["O", "6d", 0.1666, 0.7027, 0.2709]], "relaxed_in": "r²SCAN", "starting_structure": "a guess, made by putting other elements into another crystal's structure, and relaxing or resizing it with learned potentials"}, "values": {"electron_mass_mₑ": 2.1, "electron_masses_by_direction_mₑ": {"in the ab plane": 1.4, "along c": 44}, "electron_density_of_states_mass_mₑ": 5.2, "effective_density_of_conduction_states_at_300_K_per_cm3": 3e+20, "conduction_bottom_at": "Γ", "distance_to_the_next_conduction_band_eV": 0.0, "hole_mass_mₑ": 11, "hole_masses_by_direction_mₑ": {"in the ab plane": 8.9, "along c": 19}, "hole_density_of_states_mass_mₑ": 14, "effective_density_of_valence_states_at_300_K_per_cm3": 1.3e+21, "valence_top_at": "L", "distance_to_the_next_valence_band_eV": 0.0}, "ground_state": {"method": "r²SCAN", "program": "dft", "energy_above_hull_meV_per_atom": 51, "magnetic_order": "none"}, "notes_on_the_results": {"notes": ["Two bands meet at the conduction bottom, to within 5 meV."]}, "run_times": {"this_property": ["r²SCAN single point with band energies, 5 runs (22 atoms, 45 k-points): from 9 s (bands at 33 k-points) to 71 s (bands at 320 k-points) on 16 vCPUs, summing to 3.2 min.", "BoltzTraP2, band interpolation and Boltzmann transport (22 atoms, 10 bands, 342 irreducible k-points): 5 s on 4 vCPUs (AMD EPYC).", "Together these used 52 vCPU-minutes."]}}